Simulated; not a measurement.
{"material": "Fm-3m Co₂FeAl(111) on R-3m Ge₄As₂Te₇(0001)", "family": "metals on semiconductors and insulators", "design": {"substrate": "Ge4As2Te7", "film": "Co2FeAl", "fit": 1}, "method": "One abrupt interface between two stoichiometric slabs in vacuum, at 0 K, with the film strained to the substrate. Indices are on the axes of each space group's standard setting. Each crystal was relaxed beforehand in r²SCAN+rVV10 in VASP. The learned potential PET-MAD ranked its faces and endings, and with D3 chose the arrangement, and but for magnetic metals and some other magnets set the film's thinning and inner displacements and each slab's far face, which DFT holds as they are. r²SCAN+rVV10 in our DFT code (PAW, 480 eV, dipole correction) relaxed up to 6 Å on each side of the interface, and the same atoms of each slab alone, for up to three pairs of endings. The values are those of the pair with the highest work of separation less the cost of its two cuts, which is the potential's less what the bare slabs gain in DFT. Band edges are those of the unstrained bulk crystals in HSE06, plus any spin–orbit shift, lined up by the atoms' potentials in each slab's middle, and followed to the interface along any field there. The spin–orbit shifts of Ge₄As₂Te₇ are HSE06's own, on that build. They're how far the whole zone's edges move, against the mean potential, when the coupling is turned on.", "check_against_measurements": {"summary": "The barriers were compared with published measurements on 249 pairs, whatever face was measured and with a pair's two barriers related by its measured gap, and were 0.45 eV off for electrons and 0.53 for holes (root mean square), with the largest misses on wide gaps. Their differences between two substrates under one metal beat predicting none, though for electrons only narrowly without the gaps of over 5 eV, but those between two metals on one substrate didn't: they were 0.44 eV off against 0.38, though 70% of those measured at 0.2 eV or more had the right sign. The works were compared with those of 62 pairs, mostly from liquid drops on ceramics or glass and then raised by 28% (the median by which the solid metals' calculated surface energies exceed their liquids' measured surface tensions), and were 0.76 J/m² too high on average, most of all on nitrides, SiC and diamond, and their differences were worse than predicting none (1.04 against 0.54 J/m²). The dipole is unchecked. Where two metals' barriers were calculated to differ by 0.65 eV or more, the measured difference was typically a third of that, so a ranking of metals is the calculation's, and may not hold in real contacts. The 25 electron barriers that were calculated at 0.6 eV or less, with 1.5 eV or more for holes, were 0.5 eV too low on average. About a fifth of the library was added after this comparison: most of its magnets, ordered alloys and semimetals, every crystal of over 24 atoms, and those with Pr, Nd or a noble gas. Eleven electron barriers with those metals, seven of them Cr's, were then 0.77 eV off, or 0.43 without Cr on BN, which was 2.2 eV too low. Three more were stopped unfinished.", "properties": {"electron barrier": {"bar": "missed, with an error in a change of substrate of 0.63 eV, against a bar of 0.40 and 1.31 for predicting no change", "least_change_taken_as_resolved": "0.65 eV"}, "hole barrier": {"bar": "missed, with an error in a change of substrate of 0.80 eV, against a bar of 0.40 and 1.71 for predicting no change", "least_change_taken_as_resolved": "0.8 eV"}}, "failed": {"a barrier's change between two metals on one substrate": "an error of 0.44 eV, against a bar of 0.40 and 0.38 for predicting no change", "work of separation": "an error in a change of 1.04 J/m², against a bar of 0.45 and 0.54 for predicting no change"}}, "known_limit": "Against measurements of liquid metals on crystals with a gap, this method's works of separation did worse than predicting no change. They are those of ideal, clean faces, and can be many times the measured ones, above all on diamond, SiC and nitrides. Our DFT code often warns that a k-mesh, which is shifted off Γ, lacks the crystal's symmetry. For 107 bulk crystals with that warning, the HSE06 gaps were within 0.1 eV of VASP's. Its effect on the slabs is untested.", "warnings": ["Nothing tests how far the two crystals would react in time, or whether this interface could be grown. Other faces, endings or oxygen contents can give very different values."], "caution": "Some of these results are doubtful; see the notes after them.", "substrate": {"formula": "Ge4As2Te7", "space_group": "R-3m", "lattice_lengths_A": [4.142, 4.142, 70.963], "face": "(0001)", "cells_in_the_ending": 1, "outer_planes_before_relaxing": "Te, As at 1.5 Å", "on_the_relaxed_bare_face": "each element's outermost atom lies at a depth of 0.0 Å for Te, 1.5 Å for As and 5.1 Å for Ge", "hse06_gap_eV": 0.12, "r2scan_rvv10_gap_without_spin_orbit_coupling_eV": 0.11, "spin_orbit_coupling_included": true, "bare_ionisation_energy_eV": 4.48, "bare_electron_affinity_eV": 4.36}, "film": {"formula": "Co2FeAl", "space_group": "Fm-3m", "lattice_lengths_A": [5.644, 5.644, 5.644], "face": "(111)", "cells_in_the_ending": 1, "outer_planes_before_relaxing": "Co, Fe at 0.8 Å, Co at 1.6 Å, Al at 2.4 Å", "on_the_relaxed_bare_face": "each element's outermost atom lies at a depth of 0.0 Å for Co, 0.8 Å for Fe and 2.3 Å for Al", "note": "The lattice lengths are the unstrained crystal's, and the bare levels the strained film's.", "bare_work_function_eV": 4.14}, "fit": "1 cell of Co₂FeAl(111) on 1 of Ge₄As₂Te₇(0001), with [1-10] along [1-210], in 14.9 Å² and 29 atoms; the film is strained by +3.8% and +3.8% in the plane and −4.2% along its normal", "values": {"electron_barrier_eV": -0.08, "hole_barrier_eV": 0.21, "work_of_separation_J_per_m2": 2.22, "shortest_distance_across_A": 2.58, "interface_dipole_eV": -0.14}, "standard_errors": {"work_of_separation_J_per_m2": 0.34, "electron_barrier_eV": 0.2, "hole_barrier_eV": 0.2, "interface_dipole_eV": 0.22, "shortest_distance_across_A": 0.09}, "definitions": {"electron_barrier_eV": "The substrate's conduction edge less the Fermi level.", "hole_barrier_eV": "The Fermi level less the substrate's valence edge.", "work_of_separation_J_per_m2": "The energy to part the interface into two relaxed slabs, with the film still strained.", "shortest_distance_across_A": "The shortest distance between an atom of the substrate and one of the film.", "interface_dipole_eV": "How far joining raises the film's levels against the substrate's, from where a common vacuum level puts them.", "standard_errors": "Rough allowances for tied endings, a field in a slab, charge in r²SCAN's bands or a semimetal's gap on the k-mesh. They aren't statistical, and leave out the method's own error."}, "search": ["the learned potential PET-MAD, with D3's dispersion, relaxed 48 placings of 3 pairs of endings, and has a work of separation of 2.42 J/m² for this one", "Ge₄As₂Te₇ ends, before relaxing and in one cell of its face, in Te, As at 1.5 Å", "Co₂FeAl ends, before relaxing and in one cell of its face, in Co, Fe at 0.8 Å, Co at 1.6 Å, Al at 2.4 Å", "the potential has no spin, and was given Ni in place of Co and Cr in place of Fe", "in the search, ferromagnetic Co₂FeAl kept its bulk's structure throughout"], "other_endings": ["in the same DFT with Co₂FeAl ending in Al, Co at 0.8 Å, Fe at 1.6 Å, Co at 2.4 Å, which ranks 0.64 J/m² behind: electron barrier 0.06 eV, hole barrier 0.06 eV, dipole +0.15 eV and work of separation 1.66 J/m², with a bare work function of 4.57 eV for Co₂FeAl and Co–Te nearest across (its joined cell's furthest atom, of Co, moved 0.19 Å; less sure, for charge in r²SCAN's own bands)", "in the same DFT with Co₂FeAl ending in Fe, Co at 0.8 Å, Al at 1.6 Å, Co at 2.4 Å, which ranks 0.82 J/m² behind: electron barrier −0.06 eV, hole barrier 0.18 eV, dipole +0.02 eV and work of separation 1.54 J/m², with a bare work function of 4.32 eV for Co₂FeAl and Fe–Te nearest across (its joined cell's furthest atom, of Co, moved 0.24 Å; less sure, for a negative barrier)", "another pair of endings ties with the first, in this ranking or in the potential's alone, so its values could have come first"], "bonding": "shortest distance across 2.58 Å (Co–Te, the film's atom first); contacts within 1.17 times their covalent radii and 0.7 Å of both atoms' shortest: Co–Te 26.9 per nm² at 2.58–2.67 Å, Fe–Te 20.2 per nm² at 3.00–3.06 Å", "structure": {"cell_A": [[4.142, 0.0, 0.0], [-2.071, 3.587, 0.0], [0.0, 0.0, 48.0]], "symbols": "Te As Te Ge Te Ge Te Ge Te Ge Te As Te Al Co Fe Co Al Co Fe Co Al Co Fe Co Al Co Fe Co", "substrate_atoms": 13, "positions_from_the_learned_potential_A": [[0.0, 0.0, 7.19], [0.0, 2.39, 8.72], [2.08, 1.2, 10.56], [0.0, 0.0, 12.23], [0.0, 2.39, 14.02], [2.07, 1.2, 15.73], [0.0, 0.0, 17.49], [0.0, 2.39, 19.25], [2.07, 1.2, 20.97], [2.07, 3.59, 22.76], [-0.02, 2.39, 24.48], [2.11, 1.16, 26.1], [-2.03, 3.56, 28.0], [0.05, 2.36, 40.81], [-2.02, 3.55, 40.03], [2.12, 1.16, 39.25], [0.05, 2.36, 38.47], [-2.02, 3.55, 37.69], [2.12, 1.16, 36.91], [0.05, 2.36, 36.13], [-2.02, 3.55, 35.35], [2.12, 1.16, 34.57], [0.05, 2.36, 33.79], [-2.02, 3.55, 33.01], [2.12, 1.16, 32.23], [0.05, 2.36, 31.45], [-2.02, 3.55, 30.66], [2.12, 1.16, 29.88], [0.05, 2.36, 29.1]], "relaxed_positions_A": [[0.0, 0.0, 7.19], [0.0, 2.39, 8.72], [2.08, 1.2, 10.56], [0.0, 0.0, 12.23], [0.0, 2.39, 14.02], [2.07, 1.2, 15.73], [0.0, 0.0, 17.49], [0.0, 2.39, 19.25], [2.07, 1.2, 20.97], [2.07, 3.59, 22.76], [0.0, 2.4, 24.45], [2.35, 0.97, 26.08], [-1.99, 3.55, 28.14], [0.12, 2.32, 41.07], [-1.95, 3.51, 40.29], [2.19, 1.12, 39.51], [0.12, 2.32, 38.73], [-1.95, 3.51, 37.95], [2.19, 1.12, 37.17], [0.12, 2.32, 36.39], [-1.95, 3.51, 35.61], [2.19, 1.12, 34.83], [0.12, 2.32, 33.99], [-1.95, 3.51, 33.18], [2.19, 1.12, 32.36], [0.12, 2.31, 31.6], [-1.95, 3.51, 30.75], [2.18, 1.12, 30.0], [0.12, 2.31, 29.2]], "largest_force_eV_per_A": 0.069}, "notes_on_the_results": {"warnings": ["Spin–orbit coupling may close or invert Ge₄As₂Te₇'s gap, so its edges may be out by a few tenths of an eV.", "The Fermi level has reached r²SCAN's own conduction band, whose carriers hold it back, so the barriers are less sure. The edges are read just behind the relaxed atoms.", "A negative barrier's size isn't reliable, since the edges were corrected after the charge had settled, and the k-mesh misses the band's extremum. It means that there is little or no barrier, and that the other is about the gap.", "The comparison with measurements had no search of the whole zone, and took every spin–orbit shift from r²SCAN, so it doesn't test how the edges of Ge₄As₂Te₇ are found here."]}, "run_times": ["structure search with the learned potential PET-MAD and D3 (29 atoms): 72 s on 16 vCPUs (AMD EPYC).", "r²SCAN+rVV10 potentials and edges of a bulk crystal in our DFT code (13 atoms): 8 s on 16 vCPUs (AMD EPYC).", "HSE06 band edges of a bulk crystal in our DFT code (13 atoms): 43 s on 16 vCPUs (AMD EPYC).", "r²SCAN+rVV10 relaxation of a slab in our DFT code, 7 runs (13 to 29 atoms): 31 to 1,149 s each on 16 vCPUs (AMD EPYC).", "r²SCAN+rVV10 single point of a slab in our DFT code, 7 runs (13 to 29 atoms): 16 to 553 s each on 16 vCPUs (AMD EPYC).", "HSE06 band edges of Ge₄As₂Te₇, at listed points and over the zone, in our DFT code (13 atoms): 103 s on 16 vCPUs (AMD EPYC).", "HSE06 band edges of Ge₄As₂Te₇ over the zone, without and with spin–orbit coupling, each started from r²SCAN, in our DFT code (13 atoms): 436 s on 16 vCPUs (Intel Xeon)."]}